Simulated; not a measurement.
{"title": "Ordered monolayers of R–SH (R = phenyl) on bare Ti(0001)", "method": "Plane-wave PAW DFT in VASP 6.6.1, at 0 K with no vibrations. rev-vdW-DF2 relaxed the structures, and r²SCAN+rVV10, optB88-vdW and BEEF-vdW are single points on those. The three vdW-DFs use VASP's recommended PAW datasets at 500 eV, and r²SCAN+rVV10 harder ones at 600 eV. The single points have real-space projectors, a dipole correction and on a metal a finer mesh of k-points than the relaxations. Smearing is Gaussian, of 0.15 eV on a metal and otherwise 0.03, and energies are extrapolated to none. At each density, rigid molecules with extended chains were packed from random starts, the learned potential PET-MAD-S with D3 relaxed and varied the best of those, and DFT relaxed the lowest few. The free molecule is the lowest of up to four conformers, with its chain extended. Where a layer seemed to lie too high it had a further start, which was built from a like layer with another tail or on a like face, or came from a longer search on the potential. Further searches started with a ring lying flat on the face, and at each density also with an upright molecule beside it. That one had to stay bound to the face.", "known_errors": "This kind of calculation missed our marks against measured monolayers, each of which was compared at its measured density, or else at the one with the lowest energy per molecule. For 33 layers the change of work function was off by 0.5 to 0.6 eV (69 to 87%, by the functional), mostly too negative, which is about as poor as guessing one value. Only 8 of those were measured from a clean face, and there rev-vdW-DF2 was off by 0.4 eV (56%). The tilts of 22 were off by 23° (109%), mostly too large. The thicknesses of 13 were off by 18%, and the densities of 18 by 19%, both mostly too small. The energies are unchecked. A second, harder search of 55 random layers found a packing over 0.1 eV lower for 3 of them, by up to 0.3 eV (16%). It moved their changes of work function, which depend strongly on the packing, by about 0.14 eV (12%) on average, and by up to 1.6 eV. Finer k-points moved 16 layers' energies by at most 0.02 eV (0.3% on average). The layer is a perfect crystal with at most three molecules in its cell, on a flat face. So small a cell can space the heads unevenly, which overstates a layer's crowding. A real layer has disordered chains, domains and pinholes, and may rebuild the face, as thiolates do on Cu, Ag and Au by binding adatoms. The search started from the stated form of the head, with acidic protons free to move, so another form may be lower. No barrier to forming the layer, or to its falling apart, was calculated. The energies leave out the entropy that a gas loses on binding, and any solvent, so they don't by themselves say which density forms. ", "face": {"name": "bare Ti(0001)", "made": "The slab was cut from the bulk crystal, with 4 atomic layers. The lowest 2 are held at the bulk's places. It keeps the lattice constants of r²SCAN+rVV10, and was relaxed again in each layer's own cell.", "caveat": "This slab's lowest state is magnetic in r²SCAN+rVV10, and more weakly so in RPBE, which wasn't checked against a measurement. The values here are with no spin."}, "molecule": {"formula": "C₆H₆S", "smiles": "Sc1ccccc1", "R": "phenyl"}, "equation": "R–SH → RS* + ½ H₂", "notation": "* marks what is on the face, and a negative energy is downhill from the clean face and the gas. A tilt is from the face's normal, and the thickness runs from the clean face's highest atom to each molecule's highest, both other than H, and is averaged over the cell's molecules. The change of work function is that of the vacuum level over the face, against that under the slab.", "layers": [{"molecules_per_nm²": 4.49, "area_per_molecule_Å²": 22.3, "molecules_in_the_cell": 2, "k_points": "6×7", "energy_of_the_equation_per_molecule_eV": {"rev-vdW-DF2": -3.77, "r²SCAN+rVV10": -4.2, "optB88-vdW": -3.66, "BEEF-vdW": -2.85}, "energy_per_area_in_rev-vdW-DF2_eV_per_nm²": -16.9, "change_of_work_function_eV": {"rev-vdW-DF2": -1.72, "r²SCAN+rVV10": -1.98, "optB88-vdW": -1.67, "BEEF-vdW": -1.55}, "work_function_of_the_clean_slab_eV": {"rev-vdW-DF2": 4.59, "r²SCAN+rVV10": 4.62, "optB88-vdW": 4.58, "BEEF-vdW": 4.53}, "tilt_of_each_tail_degrees": [92, 5], "thickness_Å": 4.1, "each_molecule's_bonds_to_the_face_Å": ["C–Ti 2.27, C–Ti 2.29, C–Ti 2.30, C–Ti 2.30, C–Ti 2.31, C–Ti 2.33, C–Ti 2.34, C–Ti 2.37, C–Ti 2.37, C–Ti 2.37, C–Ti 2.40, C–Ti 2.41, C–Ti 2.43, S–Ti 2.43, C–Ti 2.43, C–Ti 2.45, S–Ti 2.47, C–Ti 2.47, C–Ti 2.48, C–Ti 2.48, S–Ti 2.74", "S–Ti 2.39, S–Ti 2.39, S–Ti 2.43"], "packings_relaxed_with_the_potential": 62, "doubts": ["Some of these results are doubtful; see the notes after them."], "notes_on_the_results": {"doubts": ["A ring has leant over, and binds the metal through its own carbons, so its values are unlike an upright layer's, which in BEEF-vdW is often the lower.", "A run with spin in rev-vdW-DF2, on the relaxations' k-points, kept 4.2 μB a cell, which the values leave out."]}}, {"molecules_per_nm²": 3.85, "area_per_molecule_Å²": 26.0, "molecules_in_the_cell": 2, "k_points": "6×6", "energy_of_the_equation_per_molecule_eV": {"rev-vdW-DF2": -4.16, "r²SCAN+rVV10": -4.64, "optB88-vdW": -4.06, "BEEF-vdW": -3.31}, "energy_per_area_in_rev-vdW-DF2_eV_per_nm²": -16.0, "change_of_work_function_eV": {"rev-vdW-DF2": -1.46, "r²SCAN+rVV10": -1.71, "optB88-vdW": -1.41, "BEEF-vdW": -1.28}, "work_function_of_the_clean_slab_eV": {"rev-vdW-DF2": 4.58, "r²SCAN+rVV10": 4.63, "optB88-vdW": 4.58, "BEEF-vdW": 4.53}, "tilt_of_each_tail_degrees": [85, 12], "thickness_Å": 4.1, "each_molecule's_bonds_to_the_face_Å": ["C–Ti 2.21, C–Ti 2.25, C–Ti 2.26, C–Ti 2.26, C–Ti 2.27, C–Ti 2.31, C–Ti 2.31, C–Ti 2.32, C–Ti 2.32, C–Ti 2.34, C–Ti 2.36, C–Ti 2.36, C–Ti 2.36, C–Ti 2.38, C–Ti 2.39, C–Ti 2.41, C–Ti 2.44, S–Ti 2.49, C–Ti 2.53, S–Ti 2.59, S–Ti 2.64", "S–Ti 2.40, S–Ti 2.42, S–Ti 2.42"], "packings_relaxed_with_the_potential": 57, "doubts": ["Some of these results are doubtful; see the notes after them."], "notes_on_the_results": {"doubts": ["A ring has leant over, and binds the metal through its own carbons, so its values are unlike an upright layer's, which in BEEF-vdW is often the lower.", "Another packing fell 0.27 eV a molecule lower in rev-vdW-DF2, as its S–C bond parted, so this layer may not last.", "A run with spin in rev-vdW-DF2, on the relaxations' k-points, kept 4.0 μB a cell, which the values leave out."]}}, {"molecules_per_nm²": 3.37, "area_per_molecule_Å²": 29.7, "molecules_in_the_cell": 2, "k_points": "6×6", "energy_of_the_equation_per_molecule_eV": {"rev-vdW-DF2": -4.43, "r²SCAN+rVV10": -4.95, "optB88-vdW": -4.36, "BEEF-vdW": -3.66}, "energy_per_area_in_rev-vdW-DF2_eV_per_nm²": -14.9, "change_of_work_function_eV": {"rev-vdW-DF2": -1.42, "r²SCAN+rVV10": -1.67, "optB88-vdW": -1.36, "BEEF-vdW": -1.25}, "work_function_of_the_clean_slab_eV": {"rev-vdW-DF2": 4.58, "r²SCAN+rVV10": 4.63, "optB88-vdW": 4.58, "BEEF-vdW": 4.53}, "tilt_of_each_tail_degrees": [85, 14], "thickness_Å": 4.1, "each_molecule's_bonds_to_the_face_Å": ["C–Ti 2.25, C–Ti 2.25, C–Ti 2.28, C–Ti 2.29, C–Ti 2.31, C–Ti 2.32, C–Ti 2.32, C–Ti 2.32, C–Ti 2.34, C–Ti 2.35, C–Ti 2.37, C–Ti 2.39, C–Ti 2.40, C–Ti 2.40, C–Ti 2.40, C–Ti 2.45, C–Ti 2.46, C–Ti 2.53, S–Ti 2.54, S–Ti 2.58, S–Ti 2.59", "S–Ti 2.38, S–Ti 2.43, S–Ti 2.49"], "packings_relaxed_with_the_potential": 53, "doubts": ["Some of these results are doubtful; see the notes after them."], "notes_on_the_results": {"doubts": ["A ring has leant over, and binds the metal through its own carbons, so its values are unlike an upright layer's, which in BEEF-vdW is often the lower.", "Another packing fell 0.63 eV a molecule lower in rev-vdW-DF2, as its S–C bond parted, so this layer may not last.", "A run with spin in rev-vdW-DF2, on the relaxations' k-points, kept 4.5 μB a cell, which the values leave out."]}}], "between_the_densities": {"molecules_per_nm²_with_the_lowest_energy_per_molecule": {"rev-vdW-DF2": 3.37, "r²SCAN+rVV10": 3.37, "optB88-vdW": 3.37, "BEEF-vdW": 3.37}, "one_density_is_within_0.05_eV_of_the_lowest_in_every_method": true, "energy_of_each_added_molecule_eV": {"from 3.37 to 3.85 per nm²": {"rev-vdW-DF2": -2.3, "r²SCAN+rVV10": -2.5, "optB88-vdW": -2.0, "BEEF-vdW": -0.8}, "from 3.85 to 4.49 per nm²": {"rev-vdW-DF2": -1.4, "r²SCAN+rVV10": -1.5, "optB88-vdW": -1.2, "BEEF-vdW": -0.1}}, "note": "An added molecule's energy is a small difference between two layers, which magnifies their errors several times."}, "structure_of_one_layer": {"molecules_per_nm²": 4.49, "cell_Å": [[-1.464, 7.606, 0.0], [-5.855, 0.0, 0.0], [0.0, 0.0, 30.0]], "atoms_Å": ["Ti -2.93 1.69 1.00 held", "Ti -1.46 0.85 3.31 held", "Ti -2.88 1.68 5.62", "Ti -1.48 1.03 8.01", "Ti -4.39 4.23 1.00 held", "Ti -2.93 3.38 3.31 held", "Ti -4.39 4.24 5.68", "Ti -3.03 3.25 7.91", "Ti -5.86 6.76 1.00 held", "Ti -4.39 5.92 3.31 held", "Ti -5.84 6.68 5.59", "Ti -4.36 6.01 7.94", "Ti -5.86 1.69 1.00 held", "Ti -4.39 0.85 3.31 held", "Ti -5.89 1.72 5.63", "Ti -4.42 0.78 7.74", "Ti -1.46 4.23 1.00 held", "Ti -5.86 3.38 3.31 held", "Ti -1.51 4.24 5.74", "Ti -5.79 3.32 7.91", "Ti -2.93 6.76 1.00 held", "Ti -1.46 5.92 3.31 held", "Ti -2.88 6.85 5.72", "Ti -1.40 5.99 7.95", "S -5.78 5.31 9.79", "C -5.84 7.08 9.62", "C -4.58 7.82 9.51", "C -4.55 9.31 9.62", "C -5.89 10.03 9.53", "C -7.20 9.26 9.59", "C -7.13 7.75 9.59", "H -3.75 7.32 10.01", "H -4.01 9.63 10.52", "H -5.92 10.81 10.31", "H -7.82 9.60 10.43", "H -7.85 7.28 10.27", "S -2.85 4.98 9.55", "C -2.78 4.96 11.34", "C -1.88 4.08 11.97", "C -1.79 4.02 13.36", "C -2.58 4.86 14.15", "C -3.46 5.75 13.54", "C -3.57 5.80 12.15", "H -1.24 3.44 11.36", "H -1.08 3.33 13.82", "H -2.50 4.83 15.24", "H -4.09 6.41 14.14", "H -4.29 6.49 11.71"]}, "run_times": ["rev-vdW-DF2 relaxation of a molecule in VASP, with the learned potential PET-MAD-S choosing the steps (13 atoms): 258 s on 32 vCPUs (AMD EPYC).", "single points of a molecule in VASP, in rev-vdW-DF2, optB88-vdW, BEEF-vdW (13 atoms): 193 s on 32 vCPUs (AMD EPYC).", "single points of a molecule in VASP, in r²SCAN+rVV10 (13 atoms): 223 s on 32 vCPUs (AMD EPYC).", "rev-vdW-DF2 relaxation of a molecule in VASP, with the learned potential PET-MAD-S choosing the steps (2 atoms): 160 s on 8 vCPUs (AMD EPYC).", "single points of a molecule in VASP, in rev-vdW-DF2, optB88-vdW, BEEF-vdW (2 atoms): 206 s on 8 vCPUs (AMD EPYC).", "single points of a molecule in VASP, in r²SCAN+rVV10 (2 atoms): 183 s on 8 vCPUs (AMD EPYC).", "search over packings with the learned potential PET-MAD-S and D3, 5 runs (48 to 56 atoms): 196 to 323 s each on 32 vCPUs (AMD EPYC, Intel Xeon).", "rev-vdW-DF2 relaxation in VASP, with the learned potential PET-MAD-S choosing the steps, 17 runs (16 to 48 atoms): 980 to 4,862 s each on 16 vCPUs (AMD EPYC, Intel Xeon).", "single points in VASP, in rev-vdW-DF2, optB88-vdW, BEEF-vdW, 4 runs (24 to 48 atoms): 3,375 to 5,770 s each on 16 vCPUs (AMD EPYC, Intel Xeon).", "single points in VASP, in r²SCAN+rVV10, 6 runs (24 to 56 atoms): 6,449 to 13,374 s each on 32 vCPUs (AMD EPYC).", "single points in VASP, in rev-vdW-DF2, with spin (48 atoms): 1,887 s on 16 vCPUs (Intel Xeon).", "rev-vdW-DF2 relaxation in VASP, with the learned potential PET-MAD-S choosing the steps, 6 runs (52 to 56 atoms): 915 to 9,271 s each on 32 vCPUs (AMD EPYC, Intel Xeon).", "single points in VASP, in rev-vdW-DF2, optB88-vdW, BEEF-vdW, 2 runs (52 to 56 atoms): 2,581 to 2,680 s each on 32 vCPUs (AMD EPYC).", "single points in VASP, in rev-vdW-DF2, with spin, 2 runs (52 to 56 atoms): 1,466 to 2,134 s each on 32 vCPUs (AMD EPYC).", "search over packings with the learned potential PET-MAD-S and D3, 2 runs (28 atoms): 126 to 170 s each on 16 vCPUs (AMD EPYC, Intel Xeon)."]}